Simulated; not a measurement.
{"material": "Fd-3m LuRh₂(111) on Pna2₁ BeSiN₂(010)", "family": "metals on semiconductors and insulators", "design": {"substrate": "BeSiN2", "film": "LuRh2", "fit": 1}, "method": "One abrupt interface between two stoichiometric slabs in vacuum, at 0 K, with the film strained to the substrate. Indices are on the axes of each space group's standard setting. Each crystal was relaxed beforehand in r²SCAN+rVV10 in VASP. The learned potential PET-MAD ranked its faces and endings, and with D3 chose the arrangement, and but for magnetic metals and some other magnets set the film's thinning and inner displacements and each slab's far face, which DFT holds as they are. r²SCAN+rVV10 in our DFT code (PAW, 480 eV, dipole correction) relaxed up to 6 Å on each side of the interface, and the same atoms of each slab alone, for up to three pairs of endings. The values are those of the pair with the highest work of separation less the cost of its two cuts, which is the potential's less what the bare slabs gain in DFT. Band edges are those of the unstrained bulk crystals in HSE06, plus any spin–orbit shift from r²SCAN in VASP, lined up by the atoms' potentials in each slab's middle, and followed to the interface along any field there.", "check_against_measurements": {"summary": "The barriers were compared with published measurements on 249 pairs, whatever face was measured and with a pair's two barriers related by its measured gap, and were 0.45 eV off for electrons and 0.53 for holes (root mean square), with the largest misses on wide gaps. Their differences between two substrates under one metal beat predicting none, though for electrons only narrowly without the gaps of over 5 eV, but those between two metals on one substrate didn't: they were 0.44 eV off against 0.38, though 70% of those measured at 0.2 eV or more had the right sign. The works were compared with those of 62 pairs, mostly from liquid drops on ceramics or glass and then raised by 28% (the median by which the solid metals' calculated surface energies exceed their liquids' measured surface tensions), and were 0.76 J/m² too high on average, most of all on nitrides, SiC and diamond, and their differences were worse than predicting none (1.04 against 0.54 J/m²). The dipole is unchecked. Where two metals' barriers were calculated to differ by 0.65 eV or more, the measured difference was typically a third of that, so a ranking of metals is the calculation's, and may not hold in real contacts. The 25 electron barriers that were calculated at 0.6 eV or less, with 1.5 eV or more for holes, were 0.5 eV too low on average. About a fifth of the library was added after this comparison: most of its magnets, ordered alloys and semimetals, every crystal of over 24 atoms, and those with Pr, Nd or a noble gas. Eleven electron barriers with those metals, seven of them Cr's, were then 0.77 eV off, or 0.43 without Cr on BN, which was 2.2 eV too low. Three more were stopped unfinished.", "properties": {"electron barrier": {"bar": "missed, with an error in a change of substrate of 0.63 eV, against a bar of 0.40 and 1.31 for predicting no change", "least_change_taken_as_resolved": "0.65 eV"}, "hole barrier": {"bar": "missed, with an error in a change of substrate of 0.80 eV, against a bar of 0.40 and 1.71 for predicting no change", "least_change_taken_as_resolved": "0.8 eV"}}, "failed": {"a barrier's change between two metals on one substrate": "an error of 0.44 eV, against a bar of 0.40 and 0.38 for predicting no change", "work of separation": "an error in a change of 1.04 J/m², against a bar of 0.45 and 0.54 for predicting no change"}}, "known_limit": "Against measurements of liquid metals on crystals with a gap, this method's works of separation did worse than predicting no change. They are those of ideal, clean faces, and can be many times the measured ones, above all on diamond, SiC and nitrides. Where our DFT code holds a lanthanide's 4f shell in the core, it uses pslibrary's PAW files with an added f projector. That projector was set by agreement with VASP, so a repeat in VASP isn't wholly independent.", "warnings": ["The 4f electrons of Lu are held in the core, as for a trivalent atom, by pslibrary's PAW files with an added f projector that was set by agreement with VASP.", "Nothing tests how far the two crystals would react in time, or whether this interface could be grown. Other faces, endings or oxygen contents can give very different values."], "substrate": {"formula": "BeSiN2", "space_group": "Pna2_1", "lattice_lengths_A": [4.969, 5.739, 4.672], "face": "(010)", "cells_in_the_ending": 1, "outer_planes_before_relaxing": "BeSiN₂, BeSiN₂ at 1.5 Å, BeSiN₂ at 2.9 Å", "on_the_relaxed_bare_face": "each element's outermost atom lies at a depth of 0.0 Å for N, 0.2 Å for Be and 0.2 Å for Si", "hse06_gap_eV": 6.5, "r2scan_rvv10_gap_without_spin_orbit_coupling_eV": 5.76, "spin_orbit_coupling_included": false, "bare_ionisation_energy_eV": 7.65, "bare_electron_affinity_eV": 1.14}, "film": {"formula": "LuRh2", "space_group": "Fd-3m", "lattice_lengths_A": [7.389, 7.389, 7.389], "face": "(111)", "cells_in_the_ending": 1, "outer_planes_before_relaxing": "Lu, Rh at 0.5 Å, Lu at 1.1 Å, Rh₃ at 2.7 Å", "on_the_relaxed_bare_face": "each element's outermost atom lies at a depth of 0.0 Å for Lu and 0.4 Å for Rh", "note": "The lattice lengths are the unstrained crystal's, and the bare levels the strained film's.", "bare_work_function_eV": 3.82}, "fit": "2 cells of LuRh₂(111) on 2 of BeSiN₂(010), with [10-1] along [100], in 46.4 Å² and 132 atoms; the film is strained by +3.2% and −4.9% in the plane and +1.1% along its normal", "values": {"electron_barrier_eV": 2.98, "hole_barrier_eV": 3.52, "work_of_separation_J_per_m2": 2.82, "shortest_distance_across_A": 2.27, "interface_dipole_eV": -0.31}, "standard_errors": {"work_of_separation_J_per_m2": 0.07, "electron_barrier_eV": 0.01, "hole_barrier_eV": 0.01, "interface_dipole_eV": 0.05, "shortest_distance_across_A": 0.01}, "definitions": {"electron_barrier_eV": "The substrate's conduction edge less the Fermi level.", "hole_barrier_eV": "The Fermi level less the substrate's valence edge.", "work_of_separation_J_per_m2": "The energy to part the interface into two relaxed slabs, with the film still strained.", "shortest_distance_across_A": "The shortest distance between an atom of the substrate and one of the film.", "interface_dipole_eV": "How far joining raises the film's levels against the substrate's, from where a common vacuum level puts them.", "standard_errors": "Rough allowances for tied endings, a field in a slab, charge in r²SCAN's bands or a semimetal's gap on the k-mesh. They aren't statistical, and leave out the method's own error."}, "search": ["the learned potential PET-MAD, with D3's dispersion, relaxed 96 placings of 6 pairs of endings, and has a work of separation of 2.89 J/m² for this one", "BeSiN₂ ends, before relaxing and in one cell of its face, in BeSiN₂, BeSiN₂ at 1.5 Å, BeSiN₂ at 2.9 Å", "LuRh₂ ends, before relaxing and in one cell of its face, in Lu, Rh at 0.5 Å, Lu at 1.1 Å, Rh₃ at 2.7 Å"], "other_endings": ["in the same DFT with BeSiN₂ ending in another arrangement of the same planes, which ranks 0.09 J/m² behind: electron barrier 3.01 eV, hole barrier 3.50 eV, dipole −0.41 eV and work of separation 2.68 J/m², with a bare ionisation energy of 7.73 eV for BeSiN₂ and Rh–Si nearest across (its joined cell's furthest atom, of Be, moved 0.43 Å)", "in the same DFT with BeSiN₂ ending in another arrangement of the same planes and LuRh₂ ending in Rh₃, Lu at 1.6 Å, Rh at 2.1 Å, Lu at 2.7 Å, which ranks 0.45 J/m² behind: electron barrier 3.79 eV, hole barrier 2.72 eV, dipole +0.19 eV and work of separation 2.32 J/m², with a bare ionisation energy of 7.73 eV for BeSiN₂, a bare work function of 5.21 eV for LuRh₂ and Rh–N nearest across (its joined cell's furthest atom, of Lu, moved 0.37 Å)", "another pair of endings ties with the first, in this ranking or in the potential's alone, so its values could have come first"], "bonding": "shortest distance across 2.27 Å (Lu–N, the film's atom first); contacts within 1.17 times their covalent radii and 0.7 Å of both atoms' shortest: Lu–N 8.6 per nm² at 2.27–2.82 Å, Rh–N 2.2 per nm² at 2.32 Å, Rh–Si 4.3 per nm² at 2.32–2.43 Å, Lu–Be 4.3 per nm² at 2.54–2.89 Å, Lu–Si 4.3 per nm² at 2.88–3.07 Å", "structure": {"cell_A": [[0.0, 4.969, 0.0], [-9.344, 0.0, 0.0], [0.0, 0.0, 43.2]], "symbols": "N Si Be N N Be Si N N Si Be N N Be Si N N Si Be N N Be Si N N Si Be N N Be Si N N Si Be N N Be Si N N Si Be N N Be Si N N Si Be N N Be Si N N Si Be N N Be Si N N Si Be N N Be Si N N Si Be N N Be Si N N Si Be N N Be Si N N Si Be N N Be Si N Rh Rh Rh Lu Rh Lu Rh Rh Rh Lu Rh Lu Rh Rh Rh Lu Rh Lu Rh Rh Rh Lu Rh Lu Rh Rh Rh Lu Rh Lu Rh Rh Rh Lu Rh Lu", "substrate_atoms": 96, "positions_from_the_learned_potential_A": [[-4.09, 2.9, 7.33], [-2.49, 3.06, 7.56], [-4.77, 4.34, 7.56], [-1.7, 4.52, 7.4], [-1.75, 2.04, 8.72], [-4.67, 2.04, 8.67], [-2.33, 0.42, 8.75], [-4.08, 0.37, 8.78], [-1.75, 4.59, 10.19], [-4.67, 4.54, 10.22], [-2.34, 2.91, 10.25], [-4.1, 2.9, 10.23], [-4.11, 0.42, 11.62], [-2.33, 0.41, 11.63], [-4.67, 2.06, 11.63], [-1.75, 2.09, 11.65], [-4.08, 2.88, 13.05], [-2.33, 2.91, 13.07], [-4.67, 4.56, 13.07], [-1.77, 4.55, 13.09], [-1.77, 2.06, 14.49], [-4.67, 2.07, 14.5], [-2.33, 0.42, 14.5], [-4.08, 0.39, 14.52], [-1.75, 4.58, 15.92], [-4.67, 4.55, 15.94], [-2.33, 2.89, 15.94], [-4.11, 2.91, 15.96], [-4.11, 0.42, 17.35], [-2.33, 0.41, 17.37], [-4.67, 2.06, 17.37], [-1.75, 2.09, 17.39], [-4.08, 2.87, 18.8], [-2.34, 2.91, 18.8], [-4.67, 4.55, 18.78], [-1.76, 4.55, 18.82], [-1.78, 2.08, 20.23], [-4.68, 2.06, 20.23], [-2.33, 0.44, 20.2], [-4.07, 0.38, 20.27], [-1.73, 4.63, 21.68], [-4.67, 4.53, 21.68], [-2.32, 2.93, 21.68], [-4.09, 2.91, 21.77], [-4.0, 0.42, 23.05], [-2.42, 0.76, 22.75], [-4.8, 2.01, 23.12], [-1.74, 2.14, 23.17], [-8.76, 2.9, 7.33], [-7.16, 3.06, 7.56], [-0.1, 4.34, 7.56], [-6.37, 4.52, 7.4], [-6.42, 2.04, 8.72], [-9.34, 2.04, 8.67], [-7.0, 0.42, 8.75], [-8.75, 0.37, 8.78], [-6.42, 4.59, 10.19], [-9.34, 4.54, 10.22], [-7.01, 2.91, 10.25], [-8.78, 2.9, 10.23], [-8.78, 0.42, 11.62], [-7.01, 0.41, 11.63], [-9.34, 2.06, 11.63], [-6.42, 2.09, 11.65], [-8.75, 2.88, 13.05], [-7.01, 2.91, 13.07], [-9.34, 4.56, 13.07], [-6.44, 4.55, 13.09], [-6.44, 2.06, 14.49], [-9.34, 2.07, 14.5], [-7.01, 0.42, 14.5], [-8.75, 0.39, 14.52], [-6.42, 4.58, 15.92], [-9.34, 4.55, 15.94], [-7.01, 2.89, 15.94], [-8.78, 2.91, 15.96], [-8.78, 0.42, 17.35], [-7.01, 0.41, 17.37], [-9.34, 2.06, 17.37], [-6.42, 2.09, 17.39], [-8.76, 2.89, 18.79], [-7.01, 2.91, 18.78], [-9.34, 4.56, 18.79], [-6.44, 4.54, 18.78], [-6.44, 2.06, 20.19], [-9.34, 2.11, 20.24], [-7.0, 0.42, 20.16], [-8.75, 0.42, 20.27], [-6.41, 4.54, 21.58], [-9.33, 4.6, 21.7], [-7.03, 2.89, 21.65], [-8.79, 2.96, 21.69], [-8.71, 0.5, 23.1], [-7.13, 0.6, 22.59], [-0.01, 2.23, 23.18], [-6.48, 1.99, 22.98], [-4.77, 0.02, 35.87], [-4.77, 2.5, 35.86], [-7.15, 3.74, 35.84], [-7.11, 1.26, 34.63], [-5.59, 3.75, 33.78], [-4.05, 1.26, 33.34], [-6.42, 2.49, 31.69], [-6.43, 0.02, 31.68], [-4.07, 3.75, 31.67], [-4.1, 1.26, 30.08], [-7.27, 1.31, 29.5], [-5.75, 3.77, 29.12], [-8.07, 0.01, 27.39], [-8.17, 2.53, 27.32], [-5.71, 1.35, 27.42], [-5.67, 3.76, 26.04], [-4.2, 1.17, 25.18], [-7.32, 1.36, 25.01], [-0.1, 2.5, 35.87], [-0.1, 0.01, 35.86], [-2.48, 1.26, 35.84], [-2.44, 3.74, 34.63], [-0.91, 1.26, 33.78], [-8.72, 3.74, 33.34], [-1.75, 0.01, 31.69], [-1.75, 2.51, 31.68], [-8.75, 1.26, 31.67], [-8.77, 3.75, 30.08], [-2.5, 3.7, 29.48], [-1.05, 1.25, 29.02], [-3.26, 2.4, 27.25], [-3.55, 4.89, 27.45], [-1.08, 3.82, 27.22], [-1.09, 1.24, 25.84], [-8.85, 3.74, 25.0], [-2.74, 3.6, 24.62]], "relaxed_positions_A": [[-4.09, 2.9, 7.33], [-2.49, 3.06, 7.56], [-4.77, 4.34, 7.56], [-1.7, 4.52, 7.4], [-1.75, 2.04, 8.72], [-4.67, 2.04, 8.67], [-2.33, 0.42, 8.75], [-4.08, 0.37, 8.78], [-1.75, 4.59, 10.19], [-4.67, 4.54, 10.22], [-2.34, 2.91, 10.25], [-4.1, 2.9, 10.23], [-4.11, 0.42, 11.62], [-2.33, 0.41, 11.63], [-4.67, 2.06, 11.63], [-1.75, 2.09, 11.65], [-4.08, 2.88, 13.05], [-2.33, 2.91, 13.07], [-4.67, 4.56, 13.07], [-1.77, 4.55, 13.09], [-1.77, 2.06, 14.49], [-4.67, 2.07, 14.5], [-2.33, 0.42, 14.5], [-4.08, 0.39, 14.52], [-1.75, 4.58, 15.92], [-4.67, 4.55, 15.94], [-2.33, 2.89, 15.94], [-4.11, 2.91, 15.96], [-4.11, 0.42, 17.35], [-2.33, 0.41, 17.37], [-4.67, 2.06, 17.37], [-1.75, 2.09, 17.39], [-4.08, 2.87, 18.8], [-2.34, 2.91, 18.81], [-4.67, 4.55, 18.81], [-1.77, 4.55, 18.83], [-1.78, 2.08, 20.23], [-4.68, 2.06, 20.26], [-2.33, 0.43, 20.23], [-4.08, 0.38, 20.27], [-1.73, 4.62, 21.68], [-4.66, 4.52, 21.7], [-2.33, 2.92, 21.72], [-4.1, 2.89, 21.75], [-4.0, 0.41, 23.05], [-2.41, 0.73, 22.79], [-4.78, 2.02, 23.17], [-1.75, 2.13, 23.17], [-8.76, 2.9, 7.33], [-7.16, 3.06, 7.56], [-0.1, 4.34, 7.56], [-6.37, 4.52, 7.4], [-6.42, 2.04, 8.72], [-9.34, 2.04, 8.67], [-7.0, 0.42, 8.75], [-8.75, 0.37, 8.78], [-6.42, 4.59, 10.19], [-9.34, 4.54, 10.22], [-7.01, 2.91, 10.25], [-8.78, 2.9, 10.23], [-8.78, 0.42, 11.62], [-7.01, 0.41, 11.63], [-9.34, 2.06, 11.63], [-6.42, 2.09, 11.65], [-8.75, 2.88, 13.05], [-7.01, 2.91, 13.07], [-9.34, 4.56, 13.07], [-6.44, 4.55, 13.09], [-6.44, 2.06, 14.49], [-9.34, 2.07, 14.5], [-7.01, 0.42, 14.5], [-8.75, 0.39, 14.52], [-6.42, 4.58, 15.92], [-9.34, 4.55, 15.94], [-7.01, 2.89, 15.94], [-8.78, 2.91, 15.96], [-8.78, 0.42, 17.35], [-7.01, 0.41, 17.37], [-9.34, 2.06, 17.37], [-6.42, 2.09, 17.39], [-8.76, 2.89, 18.79], [-7.01, 2.9, 18.8], [-9.34, 4.56, 18.82], [-6.44, 4.54, 18.79], [-6.44, 2.05, 20.2], [-9.35, 2.1, 20.27], [-7.0, 0.42, 20.18], [-8.75, 0.42, 20.27], [-6.41, 4.53, 21.59], [-9.33, 4.6, 21.73], [-7.04, 2.88, 21.69], [-8.79, 2.96, 21.7], [-8.71, 0.52, 23.12], [-7.12, 0.56, 22.65], [-0.02, 2.24, 23.23], [-6.46, 1.97, 23.01], [-4.7, -0.02, 35.92], [-4.7, 2.46, 35.92], [-7.08, 3.7, 35.9], [-7.04, 1.22, 34.69], [-5.51, 3.71, 33.84], [-3.97, 1.22, 33.4], [-6.35, 2.46, 31.74], [-6.35, -0.01, 31.74], [-4.0, 3.71, 31.72], [-4.03, 1.22, 30.13], [-7.2, 1.25, 29.56], [-5.67, 3.73, 29.17], [-8.13, 0.11, 27.38], [-7.96, 2.6, 27.46], [-5.66, 1.26, 27.47], [-5.59, 3.78, 26.07], [-4.09, 1.19, 25.23], [-7.29, 1.4, 25.04], [-0.03, 2.47, 35.92], [-0.03, -0.02, 35.92], [-2.4, 1.22, 35.9], [-2.36, 3.7, 34.69], [-0.84, 1.23, 33.84], [-8.65, 3.71, 33.4], [-1.67, -0.03, 31.74], [-1.68, 2.47, 31.74], [-8.67, 1.23, 31.72], [-8.7, 3.71, 30.13], [-2.45, 3.68, 29.55], [-1.0, 1.22, 29.09], [-3.33, 2.44, 27.39], [-3.36, 4.9, 27.44], [-1.01, 3.68, 27.33], [-1.02, 1.19, 25.93], [-8.8, 3.73, 25.06], [-2.64, 3.56, 24.73]], "largest_force_eV_per_A": 0.067}, "run_times": ["structure search with the learned potential PET-MAD and D3 (132 atoms): 664 s on 16 vCPUs (AMD EPYC).", "r²SCAN+rVV10 potentials and edges of a bulk crystal in our DFT code (16 atoms): 6 s on 16 vCPUs (AMD EPYC).", "HSE06 band edges of a bulk crystal in our DFT code (16 atoms): 7 s on 16 vCPUs (AMD EPYC).", "r²SCAN+rVV10 relaxation of a slab in our DFT code, 5 runs (36 to 132 atoms): 119 to 2,781 s each on 16 vCPUs (Intel Xeon).", "r²SCAN+rVV10 single point of a slab in our DFT code, 5 runs (36 to 132 atoms): 131 to 1,943 s each on 16 vCPUs (Intel Xeon).", "r²SCAN+rVV10 relaxation of a slab in our DFT code, 2 runs (96 atoms): 59 to 93 s each on 16 vCPUs (Intel Xeon).", "r²SCAN+rVV10 single point of a slab in our DFT code, 2 runs (96 atoms): 88 to 198 s each on 16 vCPUs (Intel Xeon)."]}